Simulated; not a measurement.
{"series": "Thermal ALD on hexagonal MoSi₂(10-11) from MoO2Cl2", "what_changes": "the co-reactant", "about": "These values are gathered from the members' own records, and the series may have further members that aren't given here. A pair of members is compared in the methods that have both. The methods disagree on it if two put it in opposite orders, each by more than any stated margin, and it's otherwise too close to tell if one is within that margin. Signs are counted likewise. A percentage is null where the mean size is within the margin. Agreement between methods doesn't show that they're right.", "quantities": [{"quantity": "the lowest temperature at which the film grows, limited or not, in K", "methods_and_checks": ["Our own mean-field simulations of thermal ALD on one face of the film, every 25 °C from 50 to 650 °C, with rate constants from plane-wave DFT: rev-vdW-DF2's structures and vibrations, and each functional's single points. Doses are 10 Pa of the precursor for 2 s and 100 Pa of each co-reactant for 10 s. optB88-vdW is close kin to rev-vdW-DF2, and RPBE has no dispersion, which can give a molecule a false barrier to landing. The model has only the film's own surface and buries free carbon only where a quantity says so, so it can miss the decomposition that ends a real window. It assumes that by-products never return, so that an uphill cycle can run, that a dose of Si or B limits itself, and that just one layer of a compound film can react in a cycle, and mixes freely. It also assumes that H and a co-reactant's own species don't crowd the precursor's, though in DFT's layers they do. Many windows rest on that, so a note gives rev-vdW-DF2's value with shared crowding where it differs. Each cycle has its own list of steps, whose choice can change a carbon-bearing precursor's growth hundreds of times, and decide whether there is any. A full layer can jam, since a step's products need their whole size in it, which can give a false lack of growth. Growth can be very sensitive to those sizes: making one residue 7% smaller cut one cycle's a hundredfold, and giving fragments that differ only in H their own sizes, in place of one, moved some onsets by over 200 K, in several functionals alike. Growth counts as the film's where it's near its composition, the precursor doesn't go on depositing with its residues, and no one foreign solid stays favoured, with over one atom a nm² of its foreign elements on the face, through all the doses (in unlimited growth, the precursor's) of the last cycle, or of most of the last ones where they swing. One usually is after some dose, so a real film may be impure. Growth doesn't count as self-limited where a longer dose of the precursor, or of a co-reactant with Al or Zn, was found to raise the deposit steeply, to several layers. All four functionals put every checked deposition from a halide, a carbonyl or RuO4 too far uphill, by about half of its enthalpy's mean size, so a lack of growth, or etching, may be false even where they agree. This model missed our pass mark against published processes (70% of each outcome right, and temperatures within 50 K, better than guessing their median and 75% in order). So did an earlier version, whose cases guided its changes. It ran at its own doses, on flat faces, and is fitted to no case, but wasn't built blind to any. Growth counted, self-limited or not, at any temperature that the paper tried, unless one foreign solid stayed favoured. The figures are rev-vdW-DF2's. Its new cases are too few for a pass. Of 6 processes that grew the metal, it grew it in 3, but all of those are just old cases with one more dose. In 6 that grew an oxide or a nitride, it grew no metal, but nothing else either. For 7 precursors, its temperatures of decomposition were a mean 219 K from the published ones (42% of the absolute temperature; +162 K with its sign), or 120 K (23%; +40 K) if their carbon can become graphite, against 85 K for guessing their median. Many of the published ones are only upper bounds, and one is disputed. On the old cases, which are no test of the changes, it grew the metal in 19 of the 24 that did (RPBE in 4, and rev-vdW-DF2 in 2 if every adsorbate crowds every other), and wrongly in 3 of the 11 that didn't. It was off by 78 K (16%; +58 K) in 18 lowest reported temperatures of growth, against 47 K for guessing, and by 267 K (50%; +255 K) in 8 of decomposition, or 126 K (24%; +37 K) with graphite, against 86 K. Temperatures outside 50 to 650 °C count as those ends, and without graphite 9 of the 15 precursors didn't decompose below 650 °C. Most of the processes that grew the metal burn the ligands of Ru, Rh or Ir, and none confirms the model's growth from a chloride, or of a silicide or an aluminide. The model also missed our pass mark on published processes for Co, Cu, Ni, Pt, W and four nitrides, with no silicide or aluminide among them. They were listed beforehand, but the model was then changed after runs on closely related cycles, and a few weren't calculated. In rev-vdW-DF2 it grew the metal in 13 of 15 that did (7 if every adsorbate crowds every other, and 4 in RPBE), though two of those were only a Cu precursor's own decomposition. The count stayed at 13 until more of nitrogen's steps were added, which made it 14, but that came after these results had been seen, so the gain is no test. It grew the metal in just 2 of 12 more that had been set aside as poorer tests. It grew a conducting nitride in 2 of 10 that did, and only from 450 °C. Of 28 that gave an oxide, another nitride or nothing, it wrongly grew the conductor in 11 (4 with that crowding), and nothing in 14. With O₂ or O₃ as the only co-reactant, all 12 processes of Co, Cu, Ni and W really gave oxides, but it gave the metal in 7. It was off by a mean 122 K (23% of the absolute temperature; +89 K with its sign) in 11 lowest reported temperatures of growth, most of all on the nitrides, against 79 K for guessing their median. In 11 temperatures of decomposition, many only bounds and none on Cu or Ni, it was off by 264 K (51%; +264 K), or 135 K (26%; +84 K) with graphite, against 66 K. Those figures count as 650 °C the 2 that didn't grow below that, and the 7 that didn't decompose (1 with graphite)."], "members": [{"member": "Si2Cl6 and then H2", "note": "None up to 923 K in rev-vdW-DF2, r²SCAN+rVV10, optB88-vdW and RPBE. SiO leaves as fast as its vapour pressure in the model allows at 575 to 600 °C in rev-vdW-DF2; 575 to 650 °C in optB88-vdW. That rate is an upper bound, and the pressure can be several powers of ten off, so any etching, onset or end of growth there is unsure. Near or below the simulated amounts of O*, DFT's layers rebuild the face or react, so their saturation is unsure, and a real face may go on reacting."}, {"member": "Si2H6", "note": "None up to 923 K in rev-vdW-DF2, r²SCAN+rVV10, optB88-vdW and RPBE. The cycles already deposit from 848 K in rev-vdW-DF2 (solid SiO2) and 848 K in optB88-vdW (solid SiO2), and only the favouring of that solid keeps this from counting. How much of it would form wasn't calculated. SiO leaves as fast as its vapour pressure in the model allows at 550 to 650 °C in rev-vdW-DF2; 550 to 650 °C in optB88-vdW; 425 to 475 °C in RPBE. That rate is an upper bound, and the pressure can be several powers of ten off, so any etching, onset or end of growth there is unsure. Near or below the simulated amounts of O*, DFT's layers rebuild the face or react, so their saturation is unsure, and a real face may go on reacting."}, {"member": "Si3H8", "note": "None up to 923 K in rev-vdW-DF2, r²SCAN+rVV10, optB88-vdW and RPBE. The cycles already deposit from 848 K in rev-vdW-DF2 (solid SiO2) and 848 K in optB88-vdW (solid SiO2), and only the favouring of that solid keeps this from counting. How much of it would form wasn't calculated. SiO leaves as fast as its vapour pressure in the model allows at 550 to 650 °C in rev-vdW-DF2; 550 to 650 °C in optB88-vdW; 425 °C in RPBE. That rate is an upper bound, and the pressure can be several powers of ten off, so any etching, onset or end of growth there is unsure. Near or below the simulated amounts of O*, DFT's layers rebuild the face or react, so their saturation is unsure, and a real face may go on reacting."}, {"member": "SiCl4 and then H2", "note": "None up to 923 K in rev-vdW-DF2, r²SCAN+rVV10, optB88-vdW and RPBE. Near or below the simulated amounts of O*, DFT's layers rebuild the face or react, so their saturation is unsure, and a real face may go on reacting."}, {"member": "SiH2I2", "note": "None up to 923 K in rev-vdW-DF2, r²SCAN+rVV10, optB88-vdW and RPBE. The cycles already deposit from 848 K in rev-vdW-DF2 (solid SiO2) and 848 K in optB88-vdW (solid SiO2), and only the favouring of that solid keeps this from counting. How much of it would form wasn't calculated. SiO leaves as fast as its vapour pressure in the model allows at 550 to 650 °C in rev-vdW-DF2; 550 to 650 °C in optB88-vdW. That rate is an upper bound, and the pressure can be several powers of ten off, so any etching, onset or end of growth there is unsure. Near or below the simulated amounts of I* and O*, DFT's layers rebuild the face or react, so their saturation is unsure, and a real face may go on reacting."}, {"member": "SiH3CH3", "note": "None up to 923 K in r²SCAN+rVV10, optB88-vdW and RPBE. With shared crowding, none. The cycles already deposit from 848 K in rev-vdW-DF2 (solid SiO2) and 848 K in optB88-vdW (solid SiO2), and only the favouring of that solid keeps this from counting. How much of it would form wasn't calculated. SiO leaves as fast as its vapour pressure in the model allows at 550 to 650 °C in rev-vdW-DF2; 550 to 650 °C in optB88-vdW. That rate is an upper bound, and the pressure can be several powers of ten off, so any etching, onset or end of growth there is unsure. Near or below the simulated amounts of O*, DFT's layers rebuild the face or react, so their saturation is unsure, and a real face may go on reacting.", "rev-vdW-DF2": 923.0}, {"member": "SiH3Cl", "note": "None up to 923 K in rev-vdW-DF2, r²SCAN+rVV10 and optB88-vdW. The cycles already deposit from 848 K in rev-vdW-DF2 (solid SiO2) and 848 K in optB88-vdW (solid SiO2), and only the favouring of that solid keeps this from counting. How much of it would form wasn't calculated. SiO leaves as fast as its vapour pressure in the model allows at 550 to 650 °C in rev-vdW-DF2; 550 to 650 °C in optB88-vdW; 425 to 500 °C in RPBE. That rate is an upper bound, and the pressure can be several powers of ten off, so any etching, onset or end of growth there is unsure. Near or below the simulated amounts of O*, DFT's layers rebuild the face or react, so their saturation is unsure, and a real face may go on reacting.", "RPBE": 898.0}, {"member": "SiH3N(CH3)2", "note": "None up to 923 K in rev-vdW-DF2, r²SCAN+rVV10, optB88-vdW and RPBE. SiO leaves as fast as its vapour pressure in the model allows at 550 to 650 °C in rev-vdW-DF2; 550 to 650 °C in optB88-vdW. That rate is an upper bound, and the pressure can be several powers of ten off, so any etching, onset or end of growth there is unsure. Near or below the simulated amounts of O*, DFT's layers rebuild the face or react, so their saturation is unsure, and a real face may go on reacting."}, {"member": "SiH4", "note": "None up to 923 K in rev-vdW-DF2, r²SCAN+rVV10 and optB88-vdW. The cycles already deposit from 848 K in rev-vdW-DF2 (solid SiO2), 848 K in optB88-vdW (solid SiO2) and 723 K in RPBE (solid SiO2), and only the favouring of that solid keeps this from counting. How much of it would form wasn't calculated. SiO leaves as fast as its vapour pressure in the model allows at 550 to 650 °C in rev-vdW-DF2; 550 to 650 °C in optB88-vdW; 425 to 525 °C in RPBE. That rate is an upper bound, and the pressure can be several powers of ten off, so any etching, onset or end of growth there is unsure. Near or below the simulated amounts of O*, DFT's layers rebuild the face or react, so their saturation is unsure, and a real face may go on reacting.", "RPBE": 798.0}, {"member": "SiH4 and then H2", "note": "None up to 923 K in rev-vdW-DF2, r²SCAN+rVV10 and optB88-vdW. The cycles already deposit from 848 K in rev-vdW-DF2 (solid SiO2), 848 K in optB88-vdW (solid SiO2) and 698 K in RPBE (solid SiO2), and only the favouring of that solid keeps this from counting. How much of it would form wasn't calculated. SiO leaves as fast as its vapour pressure in the model allows at 550 to 650 °C in rev-vdW-DF2; 550 to 650 °C in optB88-vdW; 425 to 525 °C in RPBE. That rate is an upper bound, and the pressure can be several powers of ten off, so any etching, onset or end of growth there is unsure. Near or below the simulated amounts of O*, DFT's layers rebuild the face or react, so their saturation is unsure, and a real face may go on reacting.", "RPBE": 773.0}, {"member": "SiHCl3 and then H2", "note": "None up to 923 K in rev-vdW-DF2, r²SCAN+rVV10, optB88-vdW and RPBE. SiO leaves as fast as its vapour pressure in the model allows at 550 to 650 °C in rev-vdW-DF2; 575 to 650 °C in optB88-vdW. That rate is an upper bound, and the pressure can be several powers of ten off, so any etching, onset or end of growth there is unsure. At 375 to 400 °C in rev-vdW-DF2 the cycles don't settle, but swing, and their mean is given. Such swings need the model's uniform layer, and may not be real. Up to 400 °C the film is etched as MoOCl3 in only some functionals (400 °C in rev-vdW-DF2), so that may be their error. Near or below the simulated amounts of O*, DFT's layers rebuild the face or react, so their saturation is unsure, and a real face may go on reacting."}]}, {"quantity": "the width of the film's window of self-limited growth up to 400 °C, in K (25 for each temperature in it)", "methods_and_checks": ["Our own mean-field simulations of thermal ALD on one face of the film, every 25 °C from 50 to 650 °C, with rate constants from plane-wave DFT: rev-vdW-DF2's structures and vibrations, and each functional's single points. Doses are 10 Pa of the precursor for 2 s and 100 Pa of each co-reactant for 10 s. optB88-vdW is close kin to rev-vdW-DF2, and RPBE has no dispersion, which can give a molecule a false barrier to landing. The model has only the film's own surface and buries free carbon only where a quantity says so, so it can miss the decomposition that ends a real window. It assumes that by-products never return, so that an uphill cycle can run, that a dose of Si or B limits itself, and that just one layer of a compound film can react in a cycle, and mixes freely. It also assumes that H and a co-reactant's own species don't crowd the precursor's, though in DFT's layers they do. Many windows rest on that, so a note gives rev-vdW-DF2's value with shared crowding where it differs. Each cycle has its own list of steps, whose choice can change a carbon-bearing precursor's growth hundreds of times, and decide whether there is any. A full layer can jam, since a step's products need their whole size in it, which can give a false lack of growth. Growth can be very sensitive to those sizes: making one residue 7% smaller cut one cycle's a hundredfold, and giving fragments that differ only in H their own sizes, in place of one, moved some onsets by over 200 K, in several functionals alike. Growth counts as the film's where it's near its composition, the precursor doesn't go on depositing with its residues, and no one foreign solid stays favoured, with over one atom a nm² of its foreign elements on the face, through all the doses (in unlimited growth, the precursor's) of the last cycle, or of most of the last ones where they swing. One usually is after some dose, so a real film may be impure. Growth doesn't count as self-limited where a longer dose of the precursor, or of a co-reactant with Al or Zn, was found to raise the deposit steeply, to several layers. All four functionals put every checked deposition from a halide, a carbonyl or RuO4 too far uphill, by about half of its enthalpy's mean size, so a lack of growth, or etching, may be false even where they agree. This model missed our pass mark against published processes (70% of each outcome right, and temperatures within 50 K, better than guessing their median and 75% in order). So did an earlier version, whose cases guided its changes. It ran at its own doses, on flat faces, and is fitted to no case, but wasn't built blind to any. Growth counted, self-limited or not, at any temperature that the paper tried, unless one foreign solid stayed favoured. The figures are rev-vdW-DF2's. Its new cases are too few for a pass. Of 6 processes that grew the metal, it grew it in 3, but all of those are just old cases with one more dose. In 6 that grew an oxide or a nitride, it grew no metal, but nothing else either. For 7 precursors, its temperatures of decomposition were a mean 219 K from the published ones (42% of the absolute temperature; +162 K with its sign), or 120 K (23%; +40 K) if their carbon can become graphite, against 85 K for guessing their median. Many of the published ones are only upper bounds, and one is disputed. On the old cases, which are no test of the changes, it grew the metal in 19 of the 24 that did (RPBE in 4, and rev-vdW-DF2 in 2 if every adsorbate crowds every other), and wrongly in 3 of the 11 that didn't. It was off by 78 K (16%; +58 K) in 18 lowest reported temperatures of growth, against 47 K for guessing, and by 267 K (50%; +255 K) in 8 of decomposition, or 126 K (24%; +37 K) with graphite, against 86 K. Temperatures outside 50 to 650 °C count as those ends, and without graphite 9 of the 15 precursors didn't decompose below 650 °C. Most of the processes that grew the metal burn the ligands of Ru, Rh or Ir, and none confirms the model's growth from a chloride, or of a silicide or an aluminide. The model also missed our pass mark on published processes for Co, Cu, Ni, Pt, W and four nitrides, with no silicide or aluminide among them. They were listed beforehand, but the model was then changed after runs on closely related cycles, and a few weren't calculated. In rev-vdW-DF2 it grew the metal in 13 of 15 that did (7 if every adsorbate crowds every other, and 4 in RPBE), though two of those were only a Cu precursor's own decomposition. The count stayed at 13 until more of nitrogen's steps were added, which made it 14, but that came after these results had been seen, so the gain is no test. It grew the metal in just 2 of 12 more that had been set aside as poorer tests. It grew a conducting nitride in 2 of 10 that did, and only from 450 °C. Of 28 that gave an oxide, another nitride or nothing, it wrongly grew the conductor in 11 (4 with that crowding), and nothing in 14. With O₂ or O₃ as the only co-reactant, all 12 processes of Co, Cu, Ni and W really gave oxides, but it gave the metal in 7. It was off by a mean 122 K (23% of the absolute temperature; +89 K with its sign) in 11 lowest reported temperatures of growth, most of all on the nitrides, against 79 K for guessing their median. In 11 temperatures of decomposition, many only bounds and none on Cu or Ni, it was off by 264 K (51%; +264 K), or 135 K (26%; +84 K) with graphite, against 66 K. Those figures count as 650 °C the 2 that didn't grow below that, and the 7 that didn't decompose (1 with graphite)."], "members": [{"member": "Si2Cl6 and then H2", "note": "SiO leaves as fast as its vapour pressure in the model allows at 575 to 600 °C in rev-vdW-DF2; 575 to 650 °C in optB88-vdW. That rate is an upper bound, and the pressure can be several powers of ten off, so any etching, onset or end of growth there is unsure. Near or below the simulated amounts of O*, DFT's layers rebuild the face or react, so their saturation is unsure, and a real face may go on reacting.", "rev-vdW-DF2": 0.0, "r²SCAN+rVV10": 0.0, "optB88-vdW": 0.0, "RPBE": 0.0}, {"member": "Si2H6", "note": "SiO leaves as fast as its vapour pressure in the model allows at 550 to 650 °C in rev-vdW-DF2; 550 to 650 °C in optB88-vdW; 425 to 475 °C in RPBE. That rate is an upper bound, and the pressure can be several powers of ten off, so any etching, onset or end of growth there is unsure. Near or below the simulated amounts of O*, DFT's layers rebuild the face or react, so their saturation is unsure, and a real face may go on reacting.", "rev-vdW-DF2": 0.0, "r²SCAN+rVV10": 0.0, "optB88-vdW": 0.0, "RPBE": 0.0}, {"member": "Si3H8", "note": "SiO leaves as fast as its vapour pressure in the model allows at 550 to 650 °C in rev-vdW-DF2; 550 to 650 °C in optB88-vdW; 425 °C in RPBE. That rate is an upper bound, and the pressure can be several powers of ten off, so any etching, onset or end of growth there is unsure. Near or below the simulated amounts of O*, DFT's layers rebuild the face or react, so their saturation is unsure, and a real face may go on reacting.", "rev-vdW-DF2": 0.0, "r²SCAN+rVV10": 0.0, "optB88-vdW": 0.0, "RPBE": 0.0}, {"member": "SiCl4 and then H2", "note": "Near or below the simulated amounts of O*, DFT's layers rebuild the face or react, so their saturation is unsure, and a real face may go on reacting.", "rev-vdW-DF2": 0.0, "r²SCAN+rVV10": 0.0, "optB88-vdW": 0.0, "RPBE": 0.0}, {"member": "SiH2I2", "note": "SiO leaves as fast as its vapour pressure in the model allows at 550 to 650 °C in rev-vdW-DF2; 550 to 650 °C in optB88-vdW. That rate is an upper bound, and the pressure can be several powers of ten off, so any etching, onset or end of growth there is unsure. Near or below the simulated amounts of I* and O*, DFT's layers rebuild the face or react, so their saturation is unsure, and a real face may go on reacting.", "rev-vdW-DF2": 0.0, "r²SCAN+rVV10": 0.0, "optB88-vdW": 0.0, "RPBE": 0.0}, {"member": "SiH3CH3", "note": "SiO leaves as fast as its vapour pressure in the model allows at 550 to 650 °C in rev-vdW-DF2; 550 to 650 °C in optB88-vdW. That rate is an upper bound, and the pressure can be several powers of ten off, so any etching, onset or end of growth there is unsure. Near or below the simulated amounts of O*, DFT's layers rebuild the face or react, so their saturation is unsure, and a real face may go on reacting.", "rev-vdW-DF2": 0.0, "r²SCAN+rVV10": 0.0, "optB88-vdW": 0.0, "RPBE": 0.0}, {"member": "SiH3Cl", "note": "SiO leaves as fast as its vapour pressure in the model allows at 550 to 650 °C in rev-vdW-DF2; 550 to 650 °C in optB88-vdW; 425 to 500 °C in RPBE. That rate is an upper bound, and the pressure can be several powers of ten off, so any etching, onset or end of growth there is unsure. Near or below the simulated amounts of O*, DFT's layers rebuild the face or react, so their saturation is unsure, and a real face may go on reacting.", "rev-vdW-DF2": 0.0, "r²SCAN+rVV10": 0.0, "optB88-vdW": 0.0, "RPBE": 0.0}, {"member": "SiH3N(CH3)2", "note": "SiO leaves as fast as its vapour pressure in the model allows at 550 to 650 °C in rev-vdW-DF2; 550 to 650 °C in optB88-vdW. That rate is an upper bound, and the pressure can be several powers of ten off, so any etching, onset or end of growth there is unsure. Near or below the simulated amounts of O*, DFT's layers rebuild the face or react, so their saturation is unsure, and a real face may go on reacting.", "rev-vdW-DF2": 0.0, "r²SCAN+rVV10": 0.0, "optB88-vdW": 0.0, "RPBE": 0.0}, {"member": "SiH4", "note": "SiO leaves as fast as its vapour pressure in the model allows at 550 to 650 °C in rev-vdW-DF2; 550 to 650 °C in optB88-vdW; 425 to 525 °C in RPBE. That rate is an upper bound, and the pressure can be several powers of ten off, so any etching, onset or end of growth there is unsure. Near or below the simulated amounts of O*, DFT's layers rebuild the face or react, so their saturation is unsure, and a real face may go on reacting.", "rev-vdW-DF2": 0.0, "r²SCAN+rVV10": 0.0, "optB88-vdW": 0.0, "RPBE": 0.0}, {"member": "SiH4 and then H2", "note": "SiO leaves as fast as its vapour pressure in the model allows at 550 to 650 °C in rev-vdW-DF2; 550 to 650 °C in optB88-vdW; 425 to 525 °C in RPBE. That rate is an upper bound, and the pressure can be several powers of ten off, so any etching, onset or end of growth there is unsure. Near or below the simulated amounts of O*, DFT's layers rebuild the face or react, so their saturation is unsure, and a real face may go on reacting.", "rev-vdW-DF2": 0.0, "r²SCAN+rVV10": 0.0, "optB88-vdW": 0.0, "RPBE": 0.0}, {"member": "SiHCl3 and then H2", "note": "SiO leaves as fast as its vapour pressure in the model allows at 550 to 650 °C in rev-vdW-DF2; 575 to 650 °C in optB88-vdW. That rate is an upper bound, and the pressure can be several powers of ten off, so any etching, onset or end of growth there is unsure. At 375 to 400 °C in rev-vdW-DF2 the cycles don't settle, but swing, and their mean is given. Such swings need the model's uniform layer, and may not be real. Up to 400 °C the film is etched as MoOCl3 in only some functionals (400 °C in rev-vdW-DF2), so that may be their error. Near or below the simulated amounts of O*, DFT's layers rebuild the face or react, so their saturation is unsure, and a real face may go on reacting.", "rev-vdW-DF2": 0.0, "r²SCAN+rVV10": 0.0, "optB88-vdW": 0.0, "RPBE": 0.0}], "agreement": {"margin": 25.0, "all methods but RPBE": {"on_each_member's_sign": {"agree": 0, "disagree": 0, "too_close_to_tell": 11}, "on_each_pair's_order": {"agree": 0, "disagree": 0, "too_close_to_tell": 55}}, "all methods": {"on_each_member's_sign": {"agree": 0, "disagree": 0, "too_close_to_tell": 11}, "on_each_pair's_order": {"agree": 0, "disagree": 0, "too_close_to_tell": 55}}, "r²SCAN+rVV10 against rev-vdW-DF2": {"on_each_member's_sign": {"agree": 0, "disagree": 0, "too_close_to_tell": 11}, "on_each_pair's_order": {"agree": 0, "disagree": 0, "too_close_to_tell": 55}, "mean_difference": 0.0, "mean_absolute_difference_as_percent_of_the_mean_size": null, "mean_absolute_difference_in_changes_between_members_as_percent_of_their_mean_size": null}, "optB88-vdW against rev-vdW-DF2": {"on_each_member's_sign": {"agree": 0, "disagree": 0, "too_close_to_tell": 11}, "on_each_pair's_order": {"agree": 0, "disagree": 0, "too_close_to_tell": 55}, "mean_difference": 0.0, "mean_absolute_difference_as_percent_of_the_mean_size": null, "mean_absolute_difference_in_changes_between_members_as_percent_of_their_mean_size": null}, "RPBE against rev-vdW-DF2": {"on_each_member's_sign": {"agree": 0, "disagree": 0, "too_close_to_tell": 11}, "on_each_pair's_order": {"agree": 0, "disagree": 0, "too_close_to_tell": 55}, "mean_difference": 0.0, "mean_absolute_difference_as_percent_of_the_mean_size": null, "mean_absolute_difference_in_changes_between_members_as_percent_of_their_mean_size": null}}}]}